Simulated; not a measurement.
{"series": "Adsorption of AlCl3 on TiN(111), beyond DFT", "what_changes": "how the surface is ended", "about": "These values are gathered from the members' own records, and the series may have further members that aren't given here. A pair of members is compared in the methods that have both. The methods disagree on it if two put it in opposite orders, each by more than any stated margin, and it's otherwise too close to tell if one is within that margin. Signs are counted likewise. A percentage is null where the mean size is within the margin. Agreement between methods doesn't show that they're right.", "quantities": [{"quantity": "adsorption energy, in eV", "methods_and_checks": ["Plane-wave PAW DFT, with one adsorbate in a periodic slab's cell. A learned potential proposed the poses, r²SCAN+rVV10 relaxed the best, and the other functionals took its lowest structure, which they relaxed again on metals and left as it was elsewhere, so another form may be lower in them. Each value is for the lowest structure found in which the adsorbate stays whole, counted from the clean slab and the free adsorbate, and is negative for binding. A member that reacted in every start, or in effect in its lowest structure, is missing. Reactions weren't searched for and no barrier was calculated, so a member with no remark on a lower product may be only metastable too. Members can also differ in their cell, as each one's coverage shows, and unlike surfaces in their slab's thickness and in how fully they're ended. The methods beyond DFT are single points on r²SCAN+rVV10's structures. The RPA takes the whole slab and PBEsol's orbitals, and rSE adds renormalised single excitations. A CCSD(T)-corrected value is RPA+rSE's on the slab, or failing that r²SCAN+rVV10's, plus CCSD(T)'s difference from it on a capped cluster."], "members": [{"member": "TiN(111), with a full layer of NH in the places of the next N", "note": "1.1 per nm²; Al bonded to the surface's N at 1.86 Å, hydrogen-bonded, with 1 N–H bond of the slab opened; counted from the monomer, though its vapour can be largely dimers; in r²SCAN+rVV10 its class is unchecked against measurements; in RPA its class is unchecked against measurements", "RPA": -2.1, "r²SCAN+rVV10": -2.37, "rev-vdW-DF2": -2.15, "vdW-DF2": -1.74}, {"member": "TiN(111), with a full layer of O in the places of the next N", "note": "1.1 per nm²; Cl bonded to the surface's Ti at 2.35 Å, with 3 Ti–N bonds of the slab opened; counted from the monomer, though its vapour can be largely dimers; in r²SCAN+rVV10 its class is unchecked against measurements; in RPA its class is unchecked against measurements", "RPA": -1.32, "r²SCAN+rVV10": -1.55, "rev-vdW-DF2": -1.33, "vdW-DF2": -1.89}, {"member": "TiN(111), with a full layer of O in the places of the next N, and H on one O in three", "note": "1.1 per nm²; Al bonded to the surface's O at 1.81 Å, hydrogen-bonded; counted from the monomer, though its vapour can be largely dimers; in r²SCAN+rVV10 its class is unchecked against measurements; in RPA its class is unchecked against measurements", "RPA": -2.27, "r²SCAN+rVV10": -2.54, "rev-vdW-DF2": -2.32, "vdW-DF2": -2.06}], "agreement": {"margin": 0.05, "all methods": {"on_each_member's_sign": {"agree": 3, "disagree": 0}, "on_each_pair's_order": {"agree": 2, "disagree": 1}}, "r²SCAN+rVV10 against RPA": {"on_each_member's_sign": {"agree": 3, "disagree": 0}, "on_each_pair's_order": {"agree": 3, "disagree": 0}, "mean_difference": -0.257, "mean_absolute_difference_as_percent_of_the_mean_size": 13.5, "mean_absolute_difference_in_changes_between_members_as_percent_of_their_mean_size": 4.2}, "rev-vdW-DF2 against RPA": {"on_each_member's_sign": {"agree": 3, "disagree": 0}, "on_each_pair's_order": {"agree": 3, "disagree": 0}, "mean_difference": -0.0367, "mean_absolute_difference_as_percent_of_the_mean_size": 1.9, "mean_absolute_difference_in_changes_between_members_as_percent_of_their_mean_size": 4.2}, "vdW-DF2 against RPA": {"on_each_member's_sign": {"agree": 3, "disagree": 0}, "on_each_pair's_order": {"agree": 2, "disagree": 1}, "mean_difference": 0.0, "mean_absolute_difference_as_percent_of_the_mean_size": 20.0, "mean_absolute_difference_in_changes_between_members_as_percent_of_their_mean_size": 97.9}}}]}